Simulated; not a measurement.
{"formula": "Fr2NaAl3F12", "space_group": "R-3m", "property": "orbital make-up of the electronic states", "method": {"name": "r²SCAN, with Löwdin's projections of the states", "program": "our DFT code", "known_error": "In our tests on 61 crystals, our DFT code and VASP agreed within 0.05 eV on a centre and 1 point on a share nine times in ten, but another choice of orbitals often changes a share by 10 to 60% of itself, and typically moves a centre by 0.1 eV, or by 0.3 for an early metal's d and 0.7 for a metal's p."}, "notes": ["Our DFT code projects the states on free atoms' orbitals, made orthogonal by Löwdin's method, and our own script averages over energy, so counts and shares are approximate.", "A shell's centre is the mean energy of the middle 80% of its filled states, over all its element's atoms, and its marks are the means around their 10% and 90% points. Its count includes its share of the bonds, so a formally empty shell has one too.", "What a shell has below the lowest energy that is counted, as in the 2s bands of N, O and F, is left out, so its count can be short.", "Energies are from the valence-band top, and states are counted down to −12 eV. A shell may have gaps between its marks, so its centre is a mean and needn't be a level. Weight in a distant band can pull a mark far out, and the centre too.", "The shares of the highest filled and the lowest empty state are means over any states that are degenerate with them. Those within 0.3 eV can differ, since a flatter band nearby can outweigh that state.", "The values leave out spin–orbit coupling.", "The remaining notes are on the crystal's structure and ground state.", "Nearly all the compounds of Fr from which the hull is built are copies of like elements' compounds, so a missing competing phase is likelier than usual.", "The gap of a halide in r²SCAN is typically 25 to 35% too narrow, by our tests."], "caution": "Some of these results are doubtful; see the notes after them.", "values": {"filled_shells": {"Al 3p": {"electrons_per_atom": 0.5, "centre_eV": -3.49, "lower_mark_eV": -4.9, "upper_mark_eV": -1.3}, "F 2p": {"electrons_per_atom": 5.7, "centre_eV": -1.71, "lower_mark_eV": -4.2, "upper_mark_eV": -0.2}}, "shares_within_0.3_eV_of_the_valence_band_top_percent": {"F 2p": 97, "the rest": 3}, "shares_within_0.3_eV_of_the_conduction_band_bottom_percent": {"F 2p": 1, "Al 3p": 1, "the rest": 98}, "shares_of_the_highest_filled_state_percent": {"F 2p": 98, "the rest": 2}, "shares_of_the_lowest_empty_state_percent": {"the rest": 100}}, "structure": {"cell": {"a": 7.041, "c": 18.478}, "sites": [["Fr", "6c", 0, 0, 0.3784], ["Na", "3a", 0, 0, 0], ["Al", "9d", 0.5, 0, 0.5], ["F", "18h", 0.1246, 0.8754, 0.1742], ["F", "18h", 0.1519, 0.8481, 0.928]], "relaxed_in": "r²SCAN", "starting_structure": "a guess, made by putting other elements into another crystal's structure, with its cell estimated from like compounds, by learned potentials and a fit to DFT's volumes"}, "ground_state": {"method": "r²SCAN", "program": "our DFT code", "energy_above_hull_meV_per_atom": 0, "magnetic_order": "none"}, "notes_on_the_results": {"notes": ["The rest of the states lies in shells that aren't named, such as most elements' outer s, or in no orbital, as between the atoms. At the conduction-band bottom it is so large that the named shells are a poor description. Most metals' empty p shells aren't projected on, so their neighbours' counts and shares take in part of that weight."]}, "run_times": {"this_property": ["Our DFT code, r²SCAN single point with density of states (18 atoms, 5×5×5 k-mesh, 10×10×10 k-mesh for the density of states): 26 s on 16 vCPUs (Intel Xeon)."]}}